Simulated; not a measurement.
{"title": "Electromigration barriers: the Li interstitial in Al3Li", "crystal": {"formula": "Al3Li", "structure": "L12", "space group": "Pm-3m (221)", "r²SCAN conventional cell's edges in Å, and its angles": [4.001, 4.001, 4.001, 90.0, 90.0, 90.0]}, "method": "Plane-wave PAW DFT in our DFT code, in a periodic cell of 108 sites, at the perfect crystal's lattice at 0 K, with no spin–orbit coupling or zero-point energy. The learned potential PET-MAD proposed the starting structures, and gives none of the values. Structures and vibrations are r²SCAN's, without spin, with 0.25 eV of Gaussian smearing and k-points about 0.26 Å⁻¹ apart. Energies are single points on an interpolated mesh that is three times as fine, extrapolated from 0.15 eV of smearing to none, each with a search for lower electronic and magnetic states at 0.37 Å⁻¹. PBEsol and RPBE take those structures, scaled to their own volumes of the crystal. The smooth cutoff's middle is 360 eV in r²SCAN and 360 eV in the others. Each energy is corrected to zero pressure, by r²SCAN's stress and bulk modulus. The vibrations of form 2 were run separately, in 1 minute on an H100, and aren't among its listed runs.", "lab_check": "This method missed its lab check. The main method differed from the measured values of 12 energies of vacancies' formation and migration by 12% on average; 5 elements' activation energies of self-diffusion by 3% on average; 5 elements' diffusion coefficients at high temperatures by a factor of 6.9 on average (all too low); 7 tracers' activation energies in compounds by 27% on average (5 too high); and 4 tracers' diffusion coefficients in compounds by a factor of 110 on average (all too low). Those are in Al, Co, Cu, Mo, MoSi2, Ni2Si, Ni3Al, NiAl, TiAl and W, and we found no firm value for Ru, Rh or Ir. Only the compounds' tracers were outside our limits. Compounds were taken as exactly stoichiometric, though a slight excess of one element can move their energies by more than these misses.", "our_tests": "In r²SCAN, in five or six crystals of high symmetry, cells of over twice the size moved 24 single defects' formation energies by 2% on average (0.13 eV at most), and 10 vacancies' barriers by 2% (0.08 eV). One of those cells' 9 searches for an interstitial missed its lowest form, by 0.2 eV. Denser k-points moved such energies by under 1% on average, and prefactors by up to threefold. A second search, on another potential, repeated 20 of 20 defects' barriers, and VASP's single points differed on 13 by under 1% on average (0.04 eV at most). A search can still miss a lower form or route. ", "about": "As this defect travels it carries 1 Li atom with it. A migration barrier is the highest saddle of the lowest route found on which the defect advances without end, over the lowest form that has the same atoms, which needn't lie on that route. How much it carries depends on its number too, so the activation energy adds its formation energy, with atoms taken from or given to the bulk. That is an effective energy at 300 °C, with the chemical potentials that the bulk's single defects set at the exact composition. Rates are from classical harmonic transition-state theory, with the forms in equilibrium with each other, and are poor for barriers under about 0.15 eV. All methods use r²SCAN's vibrations of all the free atoms, in which any mode under 1.0 THz counts as that, but for a saddle's unstable one. Diffusion is that of a walk on the listed hops. A hop with no prefactor of its own takes that of r²SCAN's limiting one, and a form with no vibrations of its own takes the entropy of r²SCAN's lowest. The walk's count of parallel paths can be threefold off. The temperatures stand for a working chip, an accelerated test and the hottest step in making its wiring, at zero pressure. The current's force isn't calculated here. Lengths are in Å, volumes in Å³, charges in e and moments in μB. Bader charges are rough, and are left out where the program found their basins unstable.", "search": {"about": "The potential tried the extra atom's hops, alone and in exchange with a neighbour. The defect could have at most two further misplaced atoms or empty sites, within about 5 Å. It sought no saddle over 7 eV. r²SCAN screened the likely hops by single points, and refined the lowest routes by climbing-image elastic bands.", "on the potential": {"forms": 6, "elastic bands": 114}, "in r²SCAN": {"single points": 13, "relaxations": 4, "elastic bands": 2}}, "effective formation energy of its lowest form, eV": {"r²SCAN": 2.11, "PBEsol": 1.95, "RPBE": 1.97, "spread": "0.16 eV, or 8% of their mean size"}, "supercell": [[12.0029, 0.0, 0.0], [0.0, 12.0029, 0.0], [0.0, 0.0, 12.0029]], "perfect crystal, in r²SCAN": {"Li": {"mean Bader charge": 0.85, "mean Bader volume": 3.3}, "Al": {"mean Bader charge": -0.28, "mean Bader volume": 20.2}}, "forms, with energies over each method's lowest": [{"form": 1, "energy, eV": {"r²SCAN": 0.0, "PBEsol": 0.0, "RPBE": 0.0}, "in r²SCAN": {"parts": [{"part": "Li interstitial", "neighbours": {"Li": "1 at 1.99", "Al": "4 at 2.43"}, "Bader charge": 0.8, "Bader volume": 3.1}], "dumbbell": "Li and Li share Li's site, 1.99 Å apart along about ⟨001⟩.", "other atoms far off any site, with that distance": [["Li", 1.0]], "structure": {"elements, in order": "Li28Al81", "positions": [[0.0, -0.0001, 3.9582], [-0.0004, 0.0002, 8.0444], [0.0002, 4.0158, 0.0], [0.0, 4.0455, 4.0398], [-0.0001, 4.0453, 7.9628], [-0.0001, 7.9868, -0.0002], [-0.0001, 7.9572, 4.0402], [0.0, 7.9578, 7.9631], [4.0155, 0.0001, -0.0003], [4.0456, 0.0, 4.0401], [4.045, -0.0001, 7.9629], [3.9861, 3.986, -0.0001], [4.0138, 4.0139, 4.0028], [4.0138, 4.0137, 8.0001], [3.986, 8.017, -0.0002], [4.0136, 7.9893, 4.0026], [4.0139, 7.9892, 7.9998], [7.9873, -0.0002, 0.0], [7.9574, 0.0, 4.04], [7.9576, -0.0001, 7.9629], [8.0169, 3.9862, 0.0], [7.989, 4.014, 4.0031], [7.9893, 4.0136, 8.0004], [8.0169, 8.017, 0.0], [7.989, 7.9892, 4.0028], [7.9891, 7.9892, 8.0001], [0.0006, -0.0013, 0.9975], [-0.0006, 0.0011, -0.9952], [1.9214, 1.9215, -0.0001], [2.1583, 0.0003, 2.1173], [0.0001, 2.1576, 2.1167], [2.0301, 2.0302, 4.0343], [2.0046, 0.0001, 6.0014], [-0.0001, 2.0047, 6.0012], [2.0301, 2.0302, 7.9682], [2.157, -0.0001, 9.8862], [0.0005, 2.1576, 9.8855], [2.0008, 6.0014, -0.0002], [2.0137, 4.0084, 1.997], [0.0, 6.0014, 2.0008], [2.0109, 6.0015, 3.9941], [2.009, 4.014, 6.0012], [-0.0001, 6.0015, 6.0016], [2.0109, 6.0015, 8.0085], [2.0137, 4.0084, 10.0055], [0.0, 6.0015, 10.0018], [1.9211, 10.0819, -0.0001], [2.0138, 7.9946, 1.9968], [-0.0002, 9.8442, 2.1172], [2.03, 9.9726, 4.0343], [2.009, 7.9891, 6.0015], [-0.0001, 9.9982, 6.0013], [2.0299, 9.973, 7.9685], [2.0137, 7.9947, 10.0057], [0.0002, 9.8462, 9.8864], [6.0016, 2.0007, 0.0], [6.0016, 0.0002, 2.0009], [4.0084, 2.0139, 1.9971], [6.0014, 2.011, 3.9943], [6.0014, -0.0001, 6.0016], [4.0138, 2.0091, 6.0014], [6.0015, 2.0108, 8.0088], [6.0014, 0.0001, 10.0019], [4.0082, 2.0137, 10.0058], [6.0014, 6.0016, 0.0], [6.0013, 4.0034, 1.9913], [4.0033, 6.0015, 1.9911], [6.0013, 6.0016, 3.9913], [6.0014, 4.0058, 6.0015], [4.0057, 6.0016, 6.0014], [6.0015, 6.0015, 8.0116], [6.0015, 4.0032, 10.0117], [4.0033, 6.0015, 10.0115], [6.0014, 10.0022, -0.0001], [6.0014, 7.9996, 1.9911], [4.0083, 9.9891, 1.997], [6.0014, 9.992, 3.9942], [6.0014, 7.9972, 6.0014], [4.0136, 9.9938, 6.0014], [6.0013, 9.9921, 8.0086], [6.0014, 7.9996, 10.0116], [4.0082, 9.9893, 10.0058], [10.0819, 1.921, 0.0005], [9.8451, 0.0001, 2.1169], [7.9946, 2.0141, 1.997], [9.9729, 2.03, 4.0341], [9.9981, 0.0, 6.0014], [7.989, 2.0091, 6.0014], [9.9728, 2.0298, 7.9687], [9.8454, -0.0005, 9.8858], [7.9948, 2.0134, 10.0061], [10.0021, 6.0015, 0.0001], [9.9891, 4.0084, 1.9971], [7.9995, 6.0015, 1.9914], [9.9919, 6.0014, 3.9943], [9.9938, 4.0137, 6.0014], [7.997, 6.0015, 6.0016], [9.992, 6.0016, 8.0088], [9.9892, 4.0081, 10.0061], [7.9997, 6.0015, 10.0116], [10.0821, 10.0816, -0.0001], [9.9888, 7.9945, 1.9972], [7.9945, 9.9893, 1.9971], [9.9726, 9.9728, 4.0343], [9.9937, 7.9891, 6.0015], [7.989, 9.9939, 6.0014], [9.9729, 9.9728, 7.9685], [9.9894, 7.9947, 10.0059], [7.9945, 9.9891, 10.0057]]}}}, {"form": 2, "energy, eV": {"r²SCAN": 0.16, "PBEsol": 0.26, "RPBE": 0.17}, "in r²SCAN": {"parts": [{"part": "Li interstitial", "neighbours": {"Al": "6 at 2.30"}}], "its vibrations' entropy over form 1's, with thermal expansion, in k": 2.3, "its share of these defects at 300 °C": 0.12}}], "hops, with energies likewise": [{"hop": 1, "from form": 1, "to form": 1, "moves": ["Li goes 2.01 Å along about ⟨001⟩", "Li goes 1.04 Å along about ⟨001⟩, from Li's site to off the sites", "Li goes 1.04 Å along about ⟨001⟩, from off the sites to Li's site"], "saddle, eV": {"r²SCAN": 0.25, "PBEsol": 0.24, "RPBE": 0.22}, "r²SCAN Vineyard prefactor from form 1, THz": 18.0}], "directions": {"in any direction": {"the hops in one period of r²SCAN's route, each in some orientation and sense": [1], "limiting hop": {"r²SCAN": 1, "PBEsol": 1, "RPBE": 1}, "migration barrier, eV": {"r²SCAN": 0.25, "PBEsol": 0.24, "RPBE": 0.22, "spread": "0.03 eV, or 11% of their mean size"}, "activation energy, with its formation, eV": {"r²SCAN": 2.36, "PBEsol": 2.19, "RPBE": 2.19, "spread": "0.17 eV, or 8% of their mean size"}, "r²SCAN migration volume": 1.7, "rates": {"r²SCAN unstable mode, i THz": 3.5, "r²SCAN Vineyard prefactor from form 1, in the fixed cell, THz": 18.0, "modes too soft to be harmonic, which count as 1.0 THz, with a slightly unstable one negative": [0.4, 0.7], "prefactor with thermal expansion, as used, THz": 31.0, "log10 of the passages over one such saddle each way, per second, over the number of defects in the lowest form": {"100 °C": {"r²SCAN": 10.1, "PBEsol": 10.2, "RPBE": 10.5, "spread": 0.4}, "300 °C": {"r²SCAN": 11.3, "PBEsol": 11.3, "RPBE": 11.5, "spread": 0.2}, "400 °C": {"r²SCAN": 11.6, "PBEsol": 11.7, "RPBE": 11.8, "spread": 0.2}}}, "log10 of the defect's own diffusion coefficient at 300 °C, in cm²/s": {"r²SCAN": -4.0, "PBEsol": -3.9, "RPBE": -3.8}, "limiting saddle, in r²SCAN": {"moving atoms": [{"element": "Li", "off the straight line": 0.12, "neighbours": {"Li": "2 at 2.27", "Al": "1 at 2.32, 2 at 2.35, 1 at 2.38"}, "Bader charge": 0.78, "Bader volume": 3.2}, {"element": "Li", "off the straight line": 0.03, "neighbours": {"Li": "1 at 2.27", "Al": "1 at 2.67, 2 at 2.68, 1 at 2.70, 2 at 2.81, 2 at 2.83"}, "Bader charge": 0.84, "Bader volume": 3.4}, {"element": "Li", "off the straight line": 0.04, "neighbours": {"Li": "1 at 2.27", "Al": "1 at 2.67, 2 at 2.68, 1 at 2.70, 2 at 2.81, 2 at 2.83"}, "Bader charge": 0.84, "Bader volume": 3.4}], "structure": {"elements, in order": "Li28Al81", "positions": [[0.0345, -0.0005, 4.2663], [0.0025, 0.0, 8.002], [0.0014, 4.0639, -0.0537], [0.0013, 4.064, 4.0547], [-0.0001, 4.008, 8.002], [0.0013, 7.9394, -0.0532], [0.0013, 7.9395, 4.0542], [-0.0002, 7.9948, 8.0019], [4.0503, 0.0, -0.0378], [4.0503, -0.0001, 4.0388], [4.012, 0.0, 8.0019], [4.0083, 4.0059, -0.0173], [4.0083, 4.0059, 4.0183], [4.007, 4.0045, 8.002], [4.0084, 7.997, -0.0173], [4.0084, 7.997, 4.0182], [4.0071, 7.9983, 8.002], [7.9229, 0.0, -0.0735], [7.9229, 0.0, 4.0745], [7.9992, 0.0, 8.002], [8.0007, 4.0059, -0.0187], [8.0006, 4.0059, 4.0198], [8.0051, 4.001, 8.0019], [8.0007, 7.9969, -0.0187], [8.0007, 7.9969, 4.0197], [8.0051, 8.0018, 8.002], [-0.1157, 0.0018, 2.0005], [0.0346, -0.0005, -0.2653], [1.9933, 1.997, 0.0076], [2.267, -0.0004, 2.0005], [0.0273, 2.347, 2.0005], [1.9933, 1.997, 3.9934], [2.0384, 0.0, 6.0258], [0.0009, 2.03, 6.021], [2.0036, 2.0047, 8.0019], [2.0385, 0.0, 9.9781], [0.0009, 2.03, 9.9829], [2.0159, 6.0016, -0.014], [2.0576, 4.046, 2.0005], [0.002, 6.0012, 2.0005], [2.0159, 6.0016, 4.015], [2.0038, 4.0012, 6.0044], [0.0003, 6.0015, 6.0283], [2.0073, 6.0014, 8.0019], [2.0038, 4.0012, 9.9995], [0.0003, 6.0015, 9.9756], [1.9937, 10.0057, 0.0072], [2.057, 7.9575, 2.0005], [0.0273, 9.6586, 2.0005], [1.9937, 10.0057, 3.9938], [2.0038, 8.0016, 6.0045], [0.0009, 9.9727, 6.0211], [2.0037, 9.9982, 8.0019], [2.0038, 8.0017, 9.9994], [0.0009, 9.9727, 9.9828], [5.9944, 2.015, -0.0134], [6.0167, 0.0, 2.0005], [4.0288, 2.0342, 2.0005], [5.9944, 2.015, 4.0144], [5.997, 0.0, 6.0293], [4.0025, 2.0029, 6.004], [6.0062, 2.0063, 8.0019], [5.997, 0.0, 9.9746], [4.0025, 2.0029, 9.9999], [6.0044, 6.0014, -0.0134], [5.9936, 4.0195, 2.0005], [4.021, 6.0016, 2.0005], [6.0044, 6.0014, 4.0144], [6.005, 4.0015, 6.0082], [4.0047, 6.0014, 6.0079], [6.0071, 6.0014, 8.002], [6.0051, 4.0015, 9.9957], [4.0047, 6.0014, 9.9959], [5.9944, 9.9879, -0.0135], [5.9936, 7.9834, 2.0005], [4.0289, 9.9686, 2.0005], [5.9944, 9.9879, 4.0145], [6.0051, 8.0013, 6.0082], [4.0026, 9.9999, 6.0041], [6.0063, 9.9966, 8.002], [6.0051, 8.0013, 9.9957], [4.0026, 9.9999, 9.9998], [10.0257, 1.9707, 0.0359], [9.565, -0.0005, 2.0005], [7.9447, 2.0715, 2.0005], [10.0257, 1.9707, 3.9651], [9.9811, 0.0, 6.0173], [8.009, 2.0011, 5.9998], [10.0025, 1.9999, 8.002], [9.9811, 0.0, 9.9866], [8.009, 2.0011, 10.0041], [9.9907, 6.0016, -0.0118], [9.9596, 4.0395, 2.0005], [7.9879, 6.0016, 2.0005], [9.9907, 6.0016, 4.0128], [10.0036, 3.9953, 5.9987], [8.0053, 6.0014, 6.0083], [9.9985, 6.0014, 8.002], [10.0036, 3.9953, 10.0052], [8.0053, 6.0014, 9.9956], [10.0253, 10.032, 0.0354], [9.9601, 7.9639, 2.0005], [7.9446, 9.9312, 2.0005], [10.0253, 10.032, 3.9656], [10.0035, 8.0075, 5.9988], [8.0089, 10.0017, 5.9999], [10.0024, 10.003, 8.002], [10.0036, 8.0075, 10.0051], [8.0089, 10.0018, 10.004]]}}}}, "for reference, copper's vacancy, calculated alike": {"migration barrier, eV": {"r²SCAN": 0.81, "PBEsol": 0.82, "RPBE": 0.69}, "activation energy, with its formation, eV": {"r²SCAN": 1.96, "PBEsol": 2.07, "RPBE": 1.68}}, "run_times": ["r²SCAN relaxation of the crystal, and its stresses in each functional, in our DFT code (4 atoms): 23 s on 16 vCPUs (AMD EPYC).", "r²SCAN relaxation in our DFT code (108 atoms): 10 s on 16 vCPUs (AMD EPYC).", "r²SCAN single point, with a search for lower electronic states, in our DFT code, 4 runs (108 to 109 atoms): 18 to 28 s each on one H200.", "PBEsol single point, with a search for lower electronic states, in our DFT code, 4 runs (108 to 109 atoms): 9 to 17 s each on one H200.", "RPBE single point, with a search for lower electronic states, in our DFT code, 4 runs (108 to 109 atoms): 9 to 16 s each on one H200.", "r²SCAN vibrations in our DFT code, 4 runs (108 to 109 atoms): 8 to 88 s each on one H200.", "search for forms and paths on a learned potential (109 atoms): 772 s on 16 vCPUs (AMD EPYC).", "r²SCAN single points on proposed structures in our DFT code, 3 runs (109 atoms): 6 to 10 s each on one H200.", "r²SCAN relaxation in our DFT code, 4 runs (109 atoms): 6 to 12 s each on one H200.", "r²SCAN climbing-image elastic band in our DFT code, 2 runs (109 atoms): 13 to 14 s each on one H200."]}